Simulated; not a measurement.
{"series": "Single impacts of Ar at 15 eV on amorphous Si₃N₄, along the normal, aimed at point 1 of an evenly scattered sequence", "what_changes": "the surface's ending or coverage, and with it the atoms at the aim", "about": "These values are gathered from the members' own records, and the series may have further members that aren't given here. A pair of members is compared in the methods that have both. The methods disagree on it if two put it in opposite orders, each by more than any stated margin, and it's otherwise too close to tell if one is within that margin. Signs are counted likewise. A percentage is null where the mean size is within the margin. Agreement between methods doesn't show that they're right.", "quantities": [{"quantity": "the share of its energy that the projectile takes away, in %", "methods_and_checks": ["Each value is from one trajectory of a neutral atom into a slab at rest, by Born–Oppenheimer dynamics in VASP in the functional that is named. It hasn't been checked against measurements. The periodic cells are small, which can change what leaves and the damage. Such cells were tested against much larger ones with Ar, on a learned potential. Where either cell lost an atom off its top, both lost as many in about 70%. The counts of broken bonds differed by 28% of their mean. Bonds are judged by distance."], "members": [{"member": "a rearranged form of amorphous Si₃N₄ with F and NH", "note": "In r²SCAN: The Ar is reflected, and keeps 2.27 eV (15.1% of its energy). Nothing else leaves within 261 fs. No bond is left broken or new.", "r²SCAN": 15.1}, {"member": "a rearranged form of amorphous Si₃N₄ with NH₂ and NH", "note": "In r²SCAN: The Ar is reflected, and keeps 2.84 eV (18.9% of its energy). Nothing else leaves within 318 fs. No bond is left broken or new. Its own record lists a doubt.", "r²SCAN": 18.9}]}, {"quantity": "the projectile's greatest depth beneath the top layer of Si atoms, in Å", "methods_and_checks": ["Each value is from one trajectory of a neutral atom into a slab at rest, by Born–Oppenheimer dynamics in VASP in the functional that is named. It hasn't been checked against measurements. That layer's height is the one above which the slab at rest has about one such atom per 30 Å²."], "members": [{"member": "a rearranged form of amorphous Si₃N₄ with F and NH", "note": "Its highest Si, which is bonded to 3 N and 1 F, lies 0.5 Å above that layer, and its highest atom of any kind 2.0 Å.", "r²SCAN": -1.57}, {"member": "a rearranged form of amorphous Si₃N₄ with NH₂ and NH", "note": "Its highest Si, which is bonded to 4 N, lies 1.3 Å above that layer, and its highest atom of any kind 3.6 Å. Its own record lists a doubt.", "r²SCAN": 0.98}]}, {"quantity": "the greatest kinetic energy of any of the slab's atoms, in eV", "methods_and_checks": ["Each value is from one trajectory of a neutral atom into a slab at rest, by Born–Oppenheimer dynamics in VASP in the functional that is named. It hasn't been checked against measurements."], "members": [{"member": "a rearranged form of amorphous Si₃N₄ with F and NH", "r²SCAN": 2.72}, {"member": "a rearranged form of amorphous Si₃N₄ with NH₂ and NH", "note": "Its own record lists a doubt.", "r²SCAN": 2.84}]}, {"quantity": "the potential energy at the step with the greatest force on the projectile, in eV", "methods_and_checks": ["Single points in VASP on structures from one r²SCAN trajectory for each member, counted from the slab at rest and the projectile far away. All the methods share those structures, and what an impact leaves is partly chance, so their agreement doesn't make a jump between members a trend. No such energy has been checked against a measurement."], "members": [{"member": "a rearranged form of amorphous Si₃N₄ with F and NH", "r²SCAN": 7.89, "r²SCAN+rVV10": 7.72, "PBEsol": 7.33, "RPBE": 8.38}, {"member": "a rearranged form of amorphous Si₃N₄ with NH₂ and NH", "note": "Its own record lists a doubt.", "r²SCAN": 5.5, "r²SCAN+rVV10": 5.28, "PBEsol": 5.06, "RPBE": 6.22}], "agreement": {"margin": 0.2, "all methods": {"on_each_member's_sign": {"agree": 2, "disagree": 0}, "on_each_pair's_order": {"agree": 1, "disagree": 0}}, "r²SCAN+rVV10 against r²SCAN": {"on_each_member's_sign": {"agree": 2, "disagree": 0}, "on_each_pair's_order": {"agree": 1, "disagree": 0}, "mean_difference": -0.195, "mean_absolute_difference_as_percent_of_the_mean_size": 2.9, "mean_absolute_difference_in_changes_between_members_as_percent_of_their_mean_size": 2.1}, "PBEsol against r²SCAN": {"on_each_member's_sign": {"agree": 2, "disagree": 0}, "on_each_pair's_order": {"agree": 1, "disagree": 0}, "mean_difference": -0.5, "mean_absolute_difference_as_percent_of_the_mean_size": 7.5, "mean_absolute_difference_in_changes_between_members_as_percent_of_their_mean_size": 5.0}, "RPBE against r²SCAN": {"on_each_member's_sign": {"agree": 2, "disagree": 0}, "on_each_pair's_order": {"agree": 1, "disagree": 0}, "mean_difference": 0.605, "mean_absolute_difference_as_percent_of_the_mean_size": 9.0, "mean_absolute_difference_in_changes_between_members_as_percent_of_their_mean_size": 9.6}}}]}